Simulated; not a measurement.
{"formula": "Y4Ru3Rh", "space_group": "P4/mmm", "property": "plasma frequency and Fermi velocity", "method": {"name": "r²SCAN", "program": "The DFT code and BoltzTraP2 26.3.1", "known_error": "In our tests on 28 metals, its plasma frequencies missed the measured ones by 13% in the median and were mostly too high, most of all in the magnets Fe and FeSn, at 1.7 and 2.6 times the measured."}, "notes": ["BoltzTraP2 interpolated the bands from 825 irreducible k-points. The sums over the Fermi surface are at 300 K, without spin–orbit coupling. The plasma frequency is Drude's, unscreened. All electrons are taken to have one mean free path λ, which isn't calculated. Correlations that make electrons heavier are left out."], "values": {"plasma_frequency_eV": 6.15, "rms_fermi_velocity_1e5_m_per_s": 7.28, "resistivity_times_mean_free_path_1e-16_ohm_m2": 9.75, "lowest_plasma_frequency_eV": 6.11, "highest_plasma_frequency_eV": 6.21, "resistivity_times_mean_free_path_along_best_axis_1e-16_ohm_m2": 9.69, "resistivity_times_mean_free_path_along_worst_axis_1e-16_ohm_m2": 9.78}, "structure": {"cell": {"a": 4.804, "c": 6.788}, "sites": [["Y", "4i", 0, 0.5, 0.2484], ["Ru", "1a", 0, 0, 0], ["Ru", "1b", 0, 0, 0.5], ["Ru", "1c", 0.5, 0.5, 0], ["Rh", "1d", 0.5, 0.5, 0.5]], "relaxed_in": "r²SCAN", "starting_structure": "a guess, made by putting other elements into another crystal's structure, and relaxing or resizing it with learned potentials"}, "ground_state": {"method": "r²SCAN", "program": "dft", "energy_above_hull_meV_per_atom": 20, "magnetic_order": "none"}, "notes_on_the_results": {"notes": ["The plasma frequency is 6.11 eV in the ab plane and 6.21 along c, with a root mean square of 6.15. On their own k-mesh, these sums have 0.53 states per eV and atom at the Fermi level.", "The resistivity times λ is 9.78 × 10⁻¹⁶ Ω m² in the ab plane and 9.69 along c, with a harmonic mean of 9.75."]}, "run_times": {"this_property": ["r²SCAN single point with band energies, 2 runs (8 atoms, 256 k-points): 10 s (bands at 60 k-points) and 15 s (bands at 135 k-points) on 4 vCPUs (AMD EPYC).", "r²SCAN single point with band energies, 5 runs (8 atoms, 256 k-points): from 11 s (bands at 320 k-points) to 15 s (bands at 825 k-points) on 16 vCPUs (AMD EPYC), summing to 62 s.", "BoltzTraP2, band interpolation and Boltzmann transport, 4 runs (8 atoms, 6 bands): from 9 s (60 irreducible k-points) to 10 s (825 irreducible k-points) on 4 vCPUs (AMD EPYC), summing to 37 s.", "Together these used 21 vCPU-minutes."]}}